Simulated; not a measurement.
{"formula": "LaCm3(PO4)4", "space_group": "Cm", "property": "magnetic ordering temperature, exchange couplings and magnons", "method": {"name": "r²SCAN fit to collinear orders' energies, with a classical Monte Carlo", "program": "The DFT code and UppASD 6.0.2", "known_error": "Our tests had too few crystals with such spins to give its error."}, "notes": ["These values belong to the calculated collinear order, which may well not be the real one, and another order would have others.", "The couplings are from the energies of collinear orders, with the relaxed crystal held. 24 runs were made, in cells of up to 48 atoms. The k-meshes have 15 to 30 points.", "The Curie–Weiss temperature is much rougher than an ordering temperature, and can have the wrong sign where couplings compete.", "With the same couplings, quantum spins S would have mean-field and Curie–Weiss temperatures (S + 1)/S times as large as these classical ones.", "An element's sites are numbered as they come in the structure.", "The remaining notes are on the crystal's structure and ground state.", "Nearly all the compounds of Cm from which the hull is built are copies of like elements' compounds, so a missing competing phase is likelier than usual.", "The gap in r²SCAN is typically 20 to 30% too narrow, by our tests.", "With spin–orbit coupling a gap in r²SCAN is usually too narrow, so it needn't be nearer the real one than the gap without.", "r²SCAN can choose the wrong magnetic order, or give one to a crystal that really has none."], "caution": "The crystal's structure or ground state is in some doubt; see the notes after the results.", "structure": {"cell": {"a": 9.462, "b": 7.115, "c": 9.461, "beta": 97.54}, "sites": [["La", "2a", -0.0003, 0, 0.0006], ["Cm", "2a", 0.1243, 0, 0.6247], ["Cm", "2a", 0.4995, 0, 0.501], ["Cm", "2a", 0.6249, 0, 0.1268], ["P", "2a", 0.252, 0, 0.2526], ["P", "2a", 0.376, 0, 0.8733], ["P", "2a", 0.7472, 0, 0.7489], ["P", "2a", 0.8731, 0, 0.3782], ["O", "2a", 0.2144, 0, 0.8817], ["O", "2a", 0.2421, 0, 0.4143], ["O", "2a", 0.3846, 0, 0.7116], ["O", "2a", 0.414, 0, 0.2431], ["O", "2a", 0.7113, 0, 0.3867], ["O", "2a", 0.7368, 0, 0.9106], ["O", "2a", 0.8816, 0, 0.2164], ["O", "2a", 0.9085, 0, 0.7381], ["O", "4b", 0.1709, 0.3286, 0.6729], ["O", "4b", 0.1769, 0.1722, 0.1771], ["O", "4b", 0.4503, 0.3291, 0.4538], ["O", "4b", 0.4521, 0.1696, 0.951]], "relaxed_in": "r²SCAN", "starting_structure": "a guess, made by putting other elements into another crystal's structure, with its cell estimated from like compounds, by learned potentials and a fit to DFT's volumes"}, "values": {"curie_temperature_K": null}, "ground_state": {"method": "r²SCAN", "program": "dft", "energy_above_hull_meV_per_atom": 20, "magnetic_order": "ferrimagnetic", "kind_of_order_is_decided_in_this_method": false}, "notes_on_the_results": {"notes": ["Because of the f moments of Cm, none of the figures below is given as a value.", "They are fitted to E = −Σ J e·e over pairs of unit vectors, so a positive J favours parallel spins. There are 16 couplings, out to 7.1 Å, which take in those of longer bonds. The fit has no separate term for 2 bonds within that reach, the shortest at 7.12 Å, so their couplings are either missing or taken in by others. The fit misses the energies by 0.00 meV per spin, where those energies span 7.4 meV per spin. The spins are Cm1 7.0, Cm2 7.0 and Cm3 7.0 μB, by the orders' net moments. Spin–orbit coupling is left out, and the functional describes the f moments of Cm badly, so what follows may be far from the truth.", "The chief couplings in meV, each with the first atom's number of such neighbours and how their spins lie: Cm2–Cm3 −2.68 (1 at 3.88 Å, opposed), −0.11 (1 at 5.87 Å, opposed), −0.10 (2 at 5.87 Å, opposed); Cm1–Cm2 −2.66 (2 at 3.88 Å, opposed), −2.63 (1 at 3.88 Å, opposed), −0.11 (1 at 5.87 Å, opposed); Cm1–Cm3 −0.01 (2 at 5.90 Å, parallel), 0.00 (2 at 5.93 Å, parallel), −0.01 (1 at 6.22 Å, parallel), −0.04 (1 at 6.25 Å, parallel), −0.02 (1 at 7.11 Å, parallel); Cm1–Cm1 −0.01 (4 at 5.92 Å, parallel), −0.01 (2 at 7.12 Å, parallel); Cm2–Cm2 −0.01 (4 at 5.92 Å, parallel), −0.02 (2 at 7.12 Å, parallel); Cm3–Cm3 0.00 (4 at 5.92 Å, parallel).", "All of one atom's couplings add up to: Cm1 +7.93, Cm2 +11.0, Cm3 +2.89 meV. In such a sum each counts as positive where it favours this order. In the model, parallel spins lie 7.4 meV per spin above this order, with the structure held.", "In the model this order is stable against every small turn, so no spiral, canting or other order lies lower.", "In a classical Monte Carlo (UppASD) it orders at 14 K, against 33 K in mean field. The Curie–Weiss temperature is −29 K for these classical spins. In a ferrimagnet the Curie–Weiss temperature describes only the susceptibility far above the transition, and says little about the transition itself.", "Magnons, by UppASD's linear spin-wave theory without anisotropy: their band is 3.0 meV wide, and the stiffness D of ħω = Dq² is 7.3 meV Å², the geometric mean of three principal values that run from 1.6 to 19. That is an exchange stiffness A of 0.06 pJ/m.", "The remaining notes are on the crystal's structure and ground state.", "The magnetic order is undecided, since the lowest states are too close to rank with confidence."]}, "run_times": {"this_property": ["r²SCAN single point, 4 runs (24 atoms, 30 k-points, spin-polarised): 2.3 to 2.7 min each on 4 vCPUs (Intel Xeon), summing to 9.9 min.", "r²SCAN single point, 20 runs (48 atoms, spin-polarised): from 49 s (18 k-points) to 4.6 min (16 k-points) on 16 vCPUs, summing to 38 min.", "UppASD, classical Heisenberg Monte Carlo temperature scan with the model's ground state and spin waves (3 spins and 23 couplings per cell, supercells of some thousands of spins): 29 s on 16 vCPUs (AMD EPYC).", "Together these used 11 vCPU-hours."]}}